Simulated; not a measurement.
{"formula": "GdY3Au4", "space_group": "Pm", "property": "orbital make-up of the electronic states", "method": {"name": "r²SCAN, with Löwdin's projections of the states", "program": "our DFT code", "known_error": "In our tests on 61 crystals, our DFT code and VASP agreed within 0.05 eV on a centre and 1 point on a share nine times in ten, but another choice of orbitals often changes a share by 10 to 60% of itself, and typically moves a centre by 0.1 eV, or by 0.3 for an early metal's d and 0.7 for a metal's p."}, "notes": ["Our DFT code projects the states on free atoms' orbitals, made orthogonal by Löwdin's method, and our own script averages over energy, so counts and shares are approximate.", "A shell's centre is the mean energy of the middle 80% of its filled states, over all its element's atoms, and its marks are the means around their 10% and 90% points. Its count includes its share of the bonds, so a formally empty shell has one too.", "r²SCAN puts Gd's filled 4f states about 3 eV too high, and its empty ones too low.", "Energies are from the Fermi level, and states are counted down to −12 eV, or −17 for Gd 5d and Y 4d. A shell may have gaps between its marks, so its centre is a mean and needn't be a level. Weight in a distant band can pull a mark far out, and the centre too.", "Densities of states are of both spins, and are converged to about 5%, except beside narrow peaks and in dips. Those at the Fermi level are averaged over about 0.1 eV, so beside a steep edge they take in its tail.", "The rest of the states lies in shells that aren't named, such as most elements' outer s, or in no orbital, as between the atoms. Most metals' empty p shells aren't projected on, so their neighbours' counts and shares take in part of that weight.", "The d shells of Gd and Y are wide enough to take in part of the neighbours' states, so their weight in the filled states and at the Fermi level can be too high.", "These states are calculated without spin–orbit coupling, which would split Au 5d and Gd 4f.", "The remaining notes are on the crystal's structure and ground state.", "r²SCAN can choose the wrong magnetic order in a metal."], "structure": {"cell": {"a": 5.662, "b": 4.703, "c": 7.205, "beta": 90.51}, "sites": [["Gd", "1a", 0, 0, 0], ["Y", "1a", 0.2004, 0, 0.4986], ["Y", "1b", 0.4984, 0.5, 0.1271], ["Y", "1b", 0.6994, 0.5, 0.6253], ["Au", "1a", 0.5047, 0, 0.853], ["Au", "1a", 0.693, 0, 0.3532], ["Au", "1b", 0.0047, 0.5, 0.2763], ["Au", "1b", 0.1962, 0.5, 0.7693]], "relaxed_in": "r²SCAN", "starting_structure": "a guess, made by putting other elements into another crystal's structure, and relaxing or resizing it with learned potentials"}, "values": {"filled_shells": {"Gd 5d": {"electrons_per_atom": 2.2, "centre_eV": -2.44, "lower_mark_eV": -5.9, "upper_mark_eV": -0.2}, "Gd 4f": {"electrons_per_atom": 7.1, "centre_eV": -5.74, "lower_mark_eV": -5.9, "upper_mark_eV": -5.5}, "Y 4d": {"electrons_per_atom": 2.1, "centre_eV": -2.42, "lower_mark_eV": -5.9, "upper_mark_eV": -0.2}, "Au 5d": {"electrons_per_atom": 9.5, "centre_eV": -5.21, "lower_mark_eV": -6.0, "upper_mark_eV": -4.3}}, "states_at_the_fermi_level_per_eV_per_atom": 0.75, "mean_states_per_eV_per_atom_in_ranges_from_the_fermi_level": {"−1.5 to 0 eV": 0.54, "−0.3 to 0 eV": 0.66, "0 to 0.3 eV": 0.89, "0 to 1.5 eV": 1.31}, "shares_at_the_fermi_level_percent": {"Y 4d": 48, "Gd 5d": 15, "Au 5d": 3, "Gd 4f": 1, "the rest": 32}, "states_at_the_fermi_level_per_eV_per_atom_of_its_element": {"Gd 5d": 0.93, "Gd 4f": 0.075, "Y 4d": 0.96, "Au 5d": 0.053}}, "ground_state": {"method": "r²SCAN", "program": "our DFT code", "energy_above_hull_meV_per_atom": 10, "magnetic_order": "antiferromagnetic"}, "notes_on_the_results": {"notes": ["Within 1.5 eV of the Fermi level the density of states, per eV and atom and averaged over about 0.1 eV, is highest (3.82) at +1.40 eV. Within 1.5 eV of the Fermi level it is lowest (0.33) at the lower end of that range."]}, "run_times": {"this_property": ["Our DFT code, r²SCAN single point with density of states (16 atoms, 175 k-points, 972-point k-mesh for the density of states, spin-polarised): 15 min on 16 vCPUs (Intel Xeon)."]}}